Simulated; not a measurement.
{"series": "Local modes of O_i in rutile SnO₂, by charge", "what_changes": "the charge", "about": "These values are gathered from the members' own records, and the series may have further members that aren't given here. A pair of members is compared in the methods that have both. The methods disagree on it if two put it in opposite orders, each by more than any stated margin, and it's otherwise too close to tell if one is within that margin. Signs are counted likewise. A percentage is null where the mean size is within the margin. Agreement between methods doesn't show that they're right.", "quantities": [{"quantity": "the harmonic wavenumber of the highest local vibrational mode of the defect's light atoms and their neighbours, in cm⁻¹", "methods_and_checks": ["Plane-wave PAW DFT in VASP, by finite displacements, in cells of 64 to 224 sites. Each method relaxes the defect itself, on one fixed lattice. A mode counts as local only outside the host's phonon bands, so a defect with none may still vibrate faster than one whose mode lies in a gap between them. Another method's value is for the mode that is highest in r²SCAN, though it may not be that method's own highest. It's r²SCAN's value times their ratio, which may be from a smaller cell or fewer k-points. A small v is a vacancy. For modes of heavier atoms, r²SCAN passed a check against 45 measured lines in semiconductors, with none in an oxide. It found no mode for one. Its harmonic values of the rest were 2.0% off on average and 9% at worst, and its changes between defects in one host were 8% off, with the right sign in 269 of the 270 that were over 3%. HSE06 was about 2% off, and PBEsol and RPBE 3 to 4% too low."], "members": [{"member": "0", "note": "In r²SCAN it lies 19% above the host's phonon bands. The light atom with the largest share is O (50%), which is nearest to O at 1.49 Å and Sn at 2.04 Å.", "r²SCAN": 920.0, "HSE06": 1017.0, "PBEsol": 887.0, "RPBE": 861.0}, {"member": "+1", "note": "In r²SCAN it lies 48% above the host's phonon bands. The light atom with the largest share is O (50%), which is nearest to O at 1.34 Å and Sn at 2.10 Å.", "r²SCAN": 1145.0, "HSE06": 1335.0, "PBEsol": 1073.0}], "agreement": {"margin": 10.0, "all methods": {"on_each_member's_sign": {"agree": 2, "disagree": 0}, "on_each_pair's_order": {"agree": 1, "disagree": 0}}, "HSE06 against r²SCAN": {"on_each_member's_sign": {"agree": 2, "disagree": 0}, "on_each_pair's_order": {"agree": 1, "disagree": 0}, "mean_difference": 144.0, "mean_absolute_difference_as_percent_of_the_mean_size": 13.9, "mean_absolute_difference_in_changes_between_members_as_percent_of_their_mean_size": 41.3}, "PBEsol against r²SCAN": {"on_each_member's_sign": {"agree": 2, "disagree": 0}, "on_each_pair's_order": {"agree": 1, "disagree": 0}, "mean_difference": -52.5, "mean_absolute_difference_as_percent_of_the_mean_size": 5.1, "mean_absolute_difference_in_changes_between_members_as_percent_of_their_mean_size": 17.3}}}]}